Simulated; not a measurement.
{"formula": "Y8S7", "space_group": "Fm-3m", "property": "Bader charges", "method": {"name": "r²SCAN, with Bader's analysis of the density", "program": "our DFT code", "known_error": "In our tests on over 100 crystals, our DFT code's and VASP's mean charges of an element differed by 0.01 e in the median, and by about 0.3 e at most, in perchlorates, where our DFT code's match a calculation with all the electrons."}, "notes": ["Sites are numbered by element in the order of the structure's list, and are given only where an element's atoms differ by 0.05 e or more.", "A Bader charge is not an oxidation state: in a salt it's usually smaller, and in an alloy it also counts how the atoms share the space.", "Our own script averages the atoms' charges, and gives any maximum of the density on a bond between two like atoms of a non-metal or metalloid to those atoms.", "Electrons between the atoms, as in an electride, count as an atom's unless the density has a maximum there."], "values": {"mean_charges_e": {"Y": 1.55, "S": -1.78}, "charges_of_unlike_sites_e": {"Y1": 1.75, "Y2": 1.49}, "mean_basin_volumes_Å3": {"Y": 17.9, "S": 27.1}}, "structure": {"cell": {"a": 11.004}, "sites": [["Y", "8c", 0.25, 0.25, 0.25], ["Y", "24e", 0.2471, 0, 0], ["S", "4a", 0, 0, 0], ["S", "24d", 0, 0.25, 0.25]], "relaxed_in": "r²SCAN", "starting_structure": "a guess, made by putting other elements into another crystal's structure, and relaxing or resizing it with learned potentials"}, "ground_state": {"method": "r²SCAN", "program": "our DFT code", "energy_above_hull_meV_per_atom": 2, "magnetic_order": "none"}, "run_times": {"this_property": ["Our DFT code, r²SCAN single point with Bader charges (15 atoms, 7×7×7 k-mesh): 18 s on 4 vCPUs (AMD EPYC)."]}}